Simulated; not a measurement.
{"subject": "Diffusion of the Ni vacancy along the (111) twin boundary of NiSi (MnP type)", "series": ["Vacancies, alone or with a guest, diffusing along the (111) twin boundary of NiSi (MnP type), in which the moving element changes", "Diffusion of the Ni vacancy along grain boundaries of NiSi (MnP type), in which the boundary changes"], "method": "Plane-wave PAW r²SCAN, at a cutoff of 480 eV, with no spin–orbit coupling, zero-point energy, tunnelling or entropy. The periodic cell has 240 sites and one defect, 10.1 Å from its images. Its size is fixed, as are the atoms at its second boundary, 12.7 Å away. The perfect crystal's cell has 96 sites, and meshes that are about as dense. A learned potential proposed the defect's forms and the hops between them, some of several atoms at once, within about 4.5 Å of the boundary. An optimiser of ours then relaxed on r²SCAN's forces the forms that might be lowest, and the forms and saddles of the lowest routes, aiming at 0.03 eV/Å, on 4 k-points and with a Gaussian smearing of 0.25 eV. Those runs had no spin. Hops in which atoms pass from site to site in a ring round the cell, or that take an antisite about half its width from the rest of the defect, were left out. Each relaxed hop was traced from end to end, in steps that move no atom by more than about 1 Å, so a short one may have no points but its ends and its top. No frequencies were calculated. Each energy is a single point on 21 k-points, with a search for lower electronic states, extrapolated from a smearing of 0.15 eV. There the program solves a few k-points and interpolates to the rest, and the search's trials take a coarser mesh. The other methods are such single points on r²SCAN's deciding structures, on 21 k-points, scaled to their own volume of NiSi: PBEsol (360 eV, lengths × 0.9978) and RPBE (360 eV, lengths × 1.0162). Lengths, charges and moments are r²SCAN's. A route is a chain of hops that carries the defect on without end, at least partly along the named direction, and its migration barrier is its highest point over that defect's lowest form. Either element could hop into the vacancy, making antisites near it (up to three in the search's starts), so the defect is any such group that lacks one Ni atom, and it travels whole. Routes that need a second vacancy are left out. The clean boundary has the crystal's composition, and a strongly bound defect may mean that a real one doesn't. Each migration barrier counts from the lowest state in its own cell, so where the boundary binds the mover it can have a higher one than the crystal and still carry more.", "known_errors": "In random cases without a gap, a second search, twice as hard and on another potential, changed the easiest direction's value by 0.03 eV on average (2% of the mean value), and by over 0.1 eV in 4 of 32, and the other direction's by 0.02 eV on average (1% of the mean value), and by over 0.1 eV in 3 of 32. In tests, mostly of metals' grain boundaries, a new search in a cell of about twice the area changed the easiest direction's value by 0.15 eV on average (8% of the mean value), and by over 0.1 eV in 7 of 12, and the other direction's by 0.13 eV on average (6% of the mean value), and by over 0.1 eV in 3 of 11. One ordered boundary or interface at 0 K isn't a real one, which is more disordered and has many routes. ", "lab_check": "Too few measurements could be compared to pass or fail our migration barriers in conducting compounds. The mean error of r²SCAN was 1.56 eV for 3 loosely measured activation energies of guests in films of TiN (205% of their size, with all of ours too high). Such measurements disagree widely, and a film may have open gaps between its grains.", "clean_boundary": {"method": "r²SCAN", "crystal": "MnP type", "disorientation_deg": 83.43, "energy_J_m2": 0.748, "excess_volume_A": 0.21, "work_of_separation_J_m2": 3.09, "roomiest_hole_radius_A": 2.15, "roomiest_hole_radius_in_the_bulk_A": 1.93, "repeat_in_coincidence_cells": 1, "found_by": "A search of 1,863 trials on interatomic potentials, ranked by the learned PET-MAD, varied the grains' slide, the boundary's number of atoms and its repeat, at the crystal's composition. r²SCAN relaxed the lowest candidates, and this is the lowest of those that ended soundly, or the simplest that ties with it.", "parted_faces": "That work of separation is to the faces that its cut leaves. "}, "in_the_perfect_crystal": [{"defect": "the Ni vacancy", "searched": {"PET-MAD": {"starts": 283, "forms": 162, "paths": 48}, "r²SCAN": {"forms": 8, "paths": 2, "further_tops_looked_at": 1}}, "forms": [{"form": "A", "emptiest_Ni_site_before_it_was_emptied": {"neighbours_A": {"Si": [2.26, 2.31, 2.31, 2.36, 2.39, 2.39], "Ni": [2.64, 2.64, 2.69, 2.69]}, "next_atom_beyond_those_A": 3.34, "Voronoi_volume_A3": 11.5}, "nearest_atom_to_that_site_now_A": 2.1, "over_the_lowest_form_eV": {"r²SCAN": 0.0}}, {"form": "B", "antisites": ["Si on Ni, 2.4 Å from the empty site"], "element_of_the_empty_site": "Si", "emptiest_Si_site_before_it_was_emptied": {"neighbours_A": {"Ni": [2.26, 2.31, 2.31, 2.36, 2.39, 2.39], "Si": [2.65, 2.65]}, "next_atom_beyond_those_A": 3.16, "Voronoi_volume_A3": 12.3}, "nearest_atom_to_that_site_now_A": 2.16, "over_the_lowest_form_eV": {"r²SCAN": 1.67}}, {"form": "C", "antisites": ["Si on Ni, 2.3 Å from the empty site"], "element_of_the_empty_site": "Si", "emptiest_Si_site_before_it_was_emptied": {"neighbours_A": {"Ni": [2.26, 2.31, 2.31, 2.36, 2.39, 2.39], "Si": [2.65, 2.65]}, "next_atom_beyond_those_A": 3.16, "Voronoi_volume_A3": 12.3}, "nearest_atom_to_that_site_now_A": 2.24, "over_the_lowest_form_eV": {"r²SCAN": 1.77}}, {"form": "D", "antisites": ["Si on Ni, 4.4 Å from the empty site"], "element_of_the_empty_site": "Si", "emptiest_Si_site_before_it_was_emptied": {"neighbours_A": {"Ni": [2.26, 2.31, 2.31, 2.36, 2.39, 2.39], "Si": [2.65, 2.65]}, "next_atom_beyond_those_A": 3.16, "Voronoi_volume_A3": 12.3}, "nearest_atom_to_that_site_now_A": 2.24, "over_the_lowest_form_eV": {"r²SCAN": 2.22}}, {"form": "E", "antisites": ["Si on Ni, 3.9 Å from the empty site"], "element_of_the_empty_site": "Si", "emptiest_Si_site_before_it_was_emptied": {"neighbours_A": {"Ni": [2.26, 2.31, 2.31, 2.36, 2.39, 2.39], "Si": [2.65, 2.65]}, "next_atom_beyond_those_A": 3.16, "Voronoi_volume_A3": 12.3}, "nearest_atom_to_that_site_now_A": 2.26, "over_the_lowest_form_eV": {"r²SCAN": 2.23}}, {"form": "F", "antisites": ["Si on Ni, 3.5 Å from the empty site"], "element_of_the_empty_site": "Si", "emptiest_Si_site_before_it_was_emptied": {"neighbours_A": {"Ni": [2.26, 2.31, 2.31, 2.36, 2.39, 2.39], "Si": [2.65, 2.65]}, "next_atom_beyond_those_A": 3.16, "Voronoi_volume_A3": 12.3}, "nearest_atom_to_that_site_now_A": 2.25, "over_the_lowest_form_eV": {"r²SCAN": 2.25}}, {"form": "G", "antisites": ["Si on Ni, 4.7 Å from the empty site"], "element_of_the_empty_site": "Si", "emptiest_Si_site_before_it_was_emptied": {"neighbours_A": {"Ni": [2.26, 2.31, 2.31, 2.36, 2.39, 2.39], "Si": [2.65, 2.65]}, "next_atom_beyond_those_A": 3.16, "Voronoi_volume_A3": 12.3}, "nearest_atom_to_that_site_now_A": 2.24, "over_the_lowest_form_eV": {"r²SCAN": 2.28}}], "main_hops": [{"hop": 1, "between_forms": ["A", "A"], "atoms_that_move_A": [["Ni", 2.74]], "Ni_at_the_top": {"neighbours_A": {"Si": [2.13, 2.22, 2.25]}, "next_atom_beyond_those_A": 2.5, "Voronoi_volume_A3": 13.7, "Bader_charge_e": -0.44}, "top_over_its_two_ends_eV": {"r²SCAN": [2.12, 2.12]}, "top_over_the_lowest_form_eV": {"r²SCAN": 2.12}}], "lowest_route_in_any_direction": {"hops_in_a_repeat": 2, "repeat_A": 3.34, "highest_hop": 1, "migration_barrier_eV": {"r²SCAN": 2.12, "PBEsol": 2.02, "RPBE": 1.83}}}], "at_the_boundary": [{"defect": "the Ni vacancy", "searched": {"PET-MAD": {"starts": 792, "forms": 271, "paths": 626}, "r²SCAN": {"forms": 11, "paths": 6, "further_tops_looked_at": 4}}, "forms": [{"form": "A", "emptiest_Ni_site_before_it_was_emptied": {"height_A": 2.49, "neighbours_A": {"Si": [2.24, 2.3, 2.31, 2.36, 2.36, 2.4], "Ni": [2.62, 2.64, 2.71, 2.93]}, "next_atom_beyond_those_A": 3.29, "Voronoi_volume_A3": 11.6}, "nearest_atom_to_that_site_now_A": 1.96, "over_the_lowest_form_eV": {"r²SCAN": 0.0}}, {"form": "B", "emptiest_Ni_site_before_it_was_emptied": {"height_A": 0.0, "neighbours_A": {"Si": [2.33, 2.33, 2.37, 2.37, 2.58, 2.58], "Ni": [2.7, 2.75, 2.75, 2.93, 2.93]}, "next_atom_beyond_those_A": 3.51, "Voronoi_volume_A3": 12.9}, "nearest_atom_to_that_site_now_A": 2.29, "over_the_lowest_form_eV": {"r²SCAN": 0.08}}, {"form": "C", "emptiest_Ni_site_before_it_was_emptied": {"height_A": 1.3, "neighbours_A": {"Si": [2.23, 2.24, 2.32, 2.33, 2.33], "Ni": [2.6, 2.62, 2.67, 2.75]}, "next_atom_beyond_those_A": 3.16, "Voronoi_volume_A3": 11.9}, "nearest_atom_to_that_site_now_A": 2.06, "over_the_lowest_form_eV": {"r²SCAN": 0.11}}, {"form": "D", "emptiest_Ni_site_before_it_was_emptied": {"height_A": 1.55, "neighbours_A": {"Si": [2.32, 2.32, 2.33, 2.34, 2.36], "Ni": [2.62, 2.64, 2.69, 2.69]}, "next_atom_beyond_those_A": 3.11, "Voronoi_volume_A3": 12.7}, "nearest_atom_to_that_site_now_A": 2.17, "over_the_lowest_form_eV": {"r²SCAN": 0.13}}, {"form": "E", "emptiest_Ni_site_before_it_was_emptied": {"height_A": 3.67, "neighbours_A": {"Si": [2.27, 2.3, 2.3, 2.35, 2.4, 2.46], "Ni": [2.59, 2.66, 2.69, 2.7]}, "next_atom_beyond_those_A": 3.16, "Voronoi_volume_A3": 11.5}, "nearest_atom_to_that_site_now_A": 2.09, "over_the_lowest_form_eV": {"r²SCAN": 0.25}}, {"form": "F", "emptiest_Ni_site_before_it_was_emptied": {"height_A": 2.76, "neighbours_A": {"Si": [2.27, 2.28, 2.28, 2.32, 2.38, 2.42], "Ni": [2.59, 2.67, 2.71, 2.72]}, "next_atom_beyond_those_A": 3.33, "Voronoi_volume_A3": 11.3}, "nearest_atom_to_that_site_now_A": 2.01, "over_the_lowest_form_eV": {"r²SCAN": 0.36}}, {"form": "G", "emptiest_Ni_site_before_it_was_emptied": {"height_A": 1.3, "neighbours_A": {"Si": [2.23, 2.24, 2.32, 2.33, 2.33], "Ni": [2.6, 2.62, 2.67, 2.75]}, "next_atom_beyond_those_A": 3.16, "Voronoi_volume_A3": 11.9}, "nearest_atom_to_that_site_now_A": 1.31, "host_atoms_well_off_their_sites": 1, "over_the_lowest_form_eV": {"r²SCAN": 0.43}}, {"form": "H", "emptiest_Ni_site_before_it_was_emptied": {"height_A": 0.0, "neighbours_A": {"Si": [2.28, 2.28, 2.32, 2.32, 2.32, 2.32], "Ni": [2.69, 2.69, 2.7]}, "next_atom_beyond_those_A": 3.29, "Voronoi_volume_A3": 11.6}, "nearest_atom_to_that_site_now_A": 2.18, "over_the_lowest_form_eV": {"r²SCAN": 0.54}}, {"form": "I", "antisites": ["Si on Ni, 2.3 Å from the empty site"], "element_of_the_empty_site": "Si", "emptiest_Si_site_before_it_was_emptied": {"height_A": 1.13, "neighbours_A": {"Ni": [2.24, 2.28, 2.33, 2.34, 2.58], "Si": [2.27, 2.55]}, "next_atom_beyond_those_A": 3.12, "Voronoi_volume_A3": 12.8}, "nearest_atom_to_that_site_now_A": 1.83, "over_the_lowest_form_eV": {"r²SCAN": 0.69}}, {"form": "J", "emptiest_Ni_site_before_it_was_emptied": {"height_A": 0.0, "neighbours_A": {"Si": [2.28, 2.28, 2.32, 2.32, 2.32, 2.32], "Ni": [2.69, 2.69, 2.7]}, "next_atom_beyond_those_A": 3.29, "Voronoi_volume_A3": 11.6}, "nearest_atom_to_that_site_now_A": 1.79, "host_atoms_well_off_their_sites": 1, "over_the_lowest_form_eV": {"r²SCAN": 1.29}}], "main_hops": [{"hop": 1, "between_forms": ["B", "J"], "atoms_that_move_A": [["Ni", 1.8]], "Ni_at_the_top": {"height_A": 0.0, "neighbours_A": {"Si": [2.23, 2.23, 2.27, 2.27]}, "next_atom_beyond_those_A": 2.64, "Voronoi_volume_A3": 14.0}, "top_over_its_two_ends_eV": {"r²SCAN": [1.39, 0.17]}, "top_over_the_lowest_form_eV": {"r²SCAN": 1.47}}, {"hop": 2, "between_forms": ["B", "C"], "atoms_that_move_A": [["Ni", 2.8]], "Ni_at_the_top": {"height_A": 0.48, "neighbours_A": {"Si": [2.18, 2.24, 2.49, 2.51, 2.52], "Ni": [2.34]}, "next_atom_beyond_those_A": 2.89, "Voronoi_volume_A3": 14.3}, "top_over_its_two_ends_eV": {"r²SCAN": [1.51, 1.48]}, "top_over_the_lowest_form_eV": {"r²SCAN": 1.59}}, {"hop": 3, "between_forms": ["C", "D"], "atoms_that_move_A": [["Ni", 2.62]], "Ni_at_the_top": {"height_A": 0.68, "neighbours_A": {"Si": [2.17, 2.21, 2.66, 2.69], "Ni": [2.41, 2.64]}, "next_atom_beyond_those_A": 2.89, "Voronoi_volume_A3": 15.0}, "top_over_its_two_ends_eV": {"r²SCAN": [1.65, 1.63]}, "top_over_the_lowest_form_eV": {"r²SCAN": 1.76}}, {"hop": 4, "between_forms": ["H", "I"], "atoms_that_move_A": [["Ni", 2.63], ["Si", 2.14]], "Ni_at_the_top": {"height_A": 0.24, "neighbours_A": {"Si": [2.17, 2.27, 2.36, 2.43, 2.46], "Ni": [2.35]}, "next_atom_beyond_those_A": 2.83, "Voronoi_volume_A3": 13.7}, "top_over_its_two_ends_eV": {"r²SCAN": [1.22, 1.07]}, "top_over_the_lowest_form_eV": {"r²SCAN": 1.76}}], "lowest_route_along_[1-10]": {"hops_in_a_repeat": 6, "repeat_A": {"[1-10]": 1.83, "normal to [1-10]": 6.23}, "highest_hop": 4, "migration_barrier_eV": {"r²SCAN": 1.76, "PBEsol": 1.81, "RPBE": 1.58}}, "lowest_route_along_the_normal_to_[1-10]": {"hops_in_a_repeat": 6, "repeat_A": {"[1-10]": 1.83, "normal to [1-10]": 6.23}, "highest_hop": 4, "migration_barrier_eV": {"r²SCAN": 1.76, "PBEsol": 1.81, "RPBE": 1.58}}}], "result": {"in the perfect crystal": {"migration_barrier_eV": {"r²SCAN": 2.12, "PBEsol": 2.02, "RPBE": 1.83}}, "along [1-10]": {"migration_barrier_eV": {"r²SCAN": 1.76, "PBEsol": 1.81, "RPBE": 1.58}}, "along the normal to [1-10]": {"migration_barrier_eV": {"r²SCAN": 1.76, "PBEsol": 1.81, "RPBE": 1.58}}, "segregation_energy_eV_negative_if_bound": {"r²SCAN": -0.32, "PBEsol": -0.36, "RPBE": -0.29}, "easiest_top_over_the_lowest_state_in_the_perfect_crystal_eV": {"r²SCAN": 1.44, "PBEsol": 1.45, "RPBE": 1.29}, "easiest_direction_less_the_perfect_crystal_eV": {"r²SCAN": -0.35, "PBEsol": -0.21, "RPBE": -0.24}, "agreement": "The methods agree on the sign. In r²SCAN, PBEsol and RPBE the migration barrier is lower along the boundary. They span 0.14 eV, or 40% of the largest.", "with_the_segregation_energy_counted": {"about": "That difference plus the segregation energy is the change in the activation energy of the flux that this defect carries, while it's dilute and in equilibrium with the perfect crystal. A strongly bound one soon fills its sites, and then gains less. Another defect may carry more.", "easiest_direction_less_the_perfect_crystal_eV": {"r²SCAN": -0.67, "PBEsol": -0.57, "RPBE": -0.54}, "agreement": "The methods agree on the sign. In r²SCAN, PBEsol and RPBE that flux has a lower activation energy along the boundary. They span 0.13 eV, or 19% of the largest."}, "log10_rates": {"about": "The common logarithm of (kT/h) exp(−E/kT), per second, with that migration barrier as E. The prefactor is assumed, and entropies and correlation are left out, so it may be off by a few powers of ten. It's for a defect that is already there.", "at_100_C": {"easiest direction": {"r²SCAN": -10.9, "PBEsol": -11.6, "RPBE": -8.4, "spread": 3.2}, "perfect crystal": {"r²SCAN": -15.7, "PBEsol": -14.4, "RPBE": -11.8, "spread": 3.9}}, "at_400_C": {"easiest direction": {"r²SCAN": -0.0, "PBEsol": -0.4, "RPBE": 1.3, "spread": 1.7}, "perfect crystal": {"r²SCAN": -2.7, "PBEsol": -2.0, "RPBE": -0.6, "spread": 2.1}}}}, "structures": {"of": "the Ni vacancy, at the boundary, relaxed in r²SCAN", "cell_A": [[10.3848, 6.2326, 0.0], [-7.9396, 6.2326, 0.0], [0.0, 0.0, 25.4229]], "boundary_at_z_A": 12.71, "symbols": "Si Si Si Si Si Si Si Si Si Si Si Si Si Si Si Si Si Si Si Si Si Si Si Si Ni Ni Ni Ni Ni Ni Ni Ni Ni Ni Ni Ni Ni Ni Ni Ni Ni Ni Si Si Si Si Si Si Si Si Si Si Si Si Si Si Si Si Si Si Si Si Si Si Si Si Si Si Si Si Si Si Si Si Si Si Si Si Si Si Si Si Si Si Si Si Si Si Si Si Si Si Si Si Si Si Si Si Si Si Si Si Si Si Si Si Si Si Si Si Si Si Si Si Si Si Si Si Si Si Si Si Si Si Si Si Si Si Si Si Si Si Si Si Si Si Si Si Ni Ni Ni Ni Ni Ni Ni Ni Ni Ni Ni Ni Ni Ni Ni Ni Ni Ni Ni Ni Ni Ni Ni Ni Ni Ni Ni Ni Ni Ni Ni Ni Ni Ni Ni Ni Ni Ni Ni Ni Ni Ni Ni Ni Ni Ni Ni Ni Ni Ni Ni Ni Ni Ni Ni Ni Ni Ni Ni Ni Ni Ni Ni Ni Ni Ni Ni Ni Ni Ni Ni Ni Ni Ni Ni Ni Ni Ni Ni Ni Ni Ni Ni Ni Ni Ni Ni Ni Ni Ni Ni Ni Ni Ni Ni Ni Ni Ni Ni Ni Ni", "lowest_form_A": [[3.91, 1.01, 1.13], [-0.04, 3.24, 1.3], [3.63, 4.26, 1.33], [1.5, 0.35, 1.65], [1.5, 0.35, 23.77], [3.63, 4.26, 24.09], [-0.04, 3.24, 24.12], [3.91, 1.01, 24.29], [2.08, 7.24, 1.13], [-1.87, 9.48, 1.3], [1.79, 10.5, 1.33], [-0.33, 6.58, 1.65], [-0.33, 6.58, 23.77], [1.79, 10.5, 24.09], [-1.87, 9.48, 24.12], [2.08, 7.24, 24.29], [8.19, 7.24, 1.13], [4.24, 9.48, 1.3], [7.9, 10.5, 1.33], [5.78, 6.58, 1.65], [5.78, 6.58, 23.77], [7.9, 10.5, 24.09], [4.24, 9.48, 24.12], [8.19, 7.24, 24.29], [-0.79, 5.01, 0.0], [0.1, 1.31, 0.0], [2.18, 2.55, 1.3], [1.4, 5.04, 1.55], [1.4, 5.04, 23.87], [2.18, 2.55, 24.12], [-2.62, 11.25, 0.0], [-1.73, 7.55, 0.0], [0.35, 8.78, 1.3], [-0.43, 11.27, 1.55], [-0.43, 11.27, 23.87], [0.35, 8.78, 24.12], [3.48, 11.25, 0.0], [4.38, 7.55, 0.0], [6.46, 8.78, 1.3], [5.68, 11.27, 1.55], [5.68, 11.27, 23.87], [6.46, 8.78, 24.12], [2.13, 2.18, 3.5], [1.82, 5.48, 3.81], [4.28, 4.5, 3.89], [-0.31, 1.54, 4.26], [0.3, 3.45, 5.98], [1.81, 0.5, 6.32], [2.43, 5.73, 6.42], [3.96, 2.79, 6.75], [4.58, 4.68, 8.48], [-0.01, 1.7, 8.82], [2.44, 0.74, 8.91], [2.14, 4.04, 9.24], [2.74, 5.87, 11.07], [0.63, 1.96, 11.36], [4.27, 3.0, 11.4], [0.12, 5.31, 11.44], [0.36, 5.2, 13.74], [4.32, 2.97, 13.99], [0.65, 1.97, 14.02], [2.76, 5.88, 14.36], [2.14, 4.05, 16.2], [2.46, 0.75, 16.51], [-0.01, 1.75, 16.59], [4.58, 4.69, 16.95], [3.97, 2.8, 18.66], [2.45, 5.73, 19.02], [1.82, 0.5, 19.1], [0.31, 3.44, 19.46], [-0.31, 1.54, 21.17], [4.28, 4.5, 21.53], [1.82, 5.48, 21.61], [2.14, 2.18, 21.92], [0.3, 8.41, 3.5], [-0.02, 11.72, 3.82], [2.44, 10.73, 3.89], [-2.14, 7.76, 4.26], [-1.54, 9.66, 5.98], [-0.01, 6.74, 6.32], [0.61, 11.96, 6.4], [2.11, 9.01, 6.77], [2.74, 10.91, 8.47], [-1.81, 7.84, 8.88], [0.56, 6.98, 9.01], [0.29, 10.28, 9.22], [0.93, 12.09, 11.06], [-1.16, 8.07, 11.29], [2.49, 9.22, 11.41], [-1.48, 11.41, 11.57], [-1.47, 11.45, 13.83], [2.48, 9.22, 14.0], [-1.18, 8.2, 14.01], [0.94, 12.12, 14.36], [0.31, 10.29, 16.21], [0.63, 6.98, 16.49], [-1.83, 7.95, 16.58], [2.75, 10.93, 16.95], [2.13, 9.03, 18.66], [0.62, 11.97, 19.02], [-0.01, 6.73, 19.09], [-1.52, 9.66, 19.45], [-2.14, 7.77, 21.17], [2.45, 10.73, 21.53], [-0.02, 11.72, 21.61], [0.31, 8.41, 21.92], [6.41, 8.41, 3.51], [6.09, 11.71, 3.81], [8.55, 10.73, 3.89], [3.97, 7.77, 4.26], [4.57, 9.66, 5.97], [6.09, 6.73, 6.33], [6.71, 11.96, 6.38], [8.25, 9.05, 6.77], [8.88, 10.99, 8.5], [4.26, 7.96, 8.83], [6.72, 6.98, 8.92], [6.43, 10.3, 9.21], [7.07, 12.15, 11.03], [4.94, 8.21, 11.38], [8.61, 9.25, 11.4], [4.66, 11.46, 11.58], [4.64, 11.46, 13.84], [8.58, 9.21, 14.01], [4.93, 8.2, 14.04], [7.04, 12.12, 14.36], [6.42, 10.29, 16.22], [6.73, 6.98, 16.52], [4.27, 7.96, 16.6], [8.86, 10.93, 16.94], [8.25, 9.03, 18.66], [6.73, 11.97, 19.02], [6.1, 6.73, 19.1], [4.58, 9.67, 19.46], [3.97, 7.77, 21.17], [8.56, 10.73, 21.53], [6.09, 11.72, 21.61], [6.41, 8.41, 21.92], [5.38, 0.01, 2.49], [4.41, 2.53, 2.76], [0.42, 3.7, 3.69], [1.41, 0.01, 4.0], [3.54, 1.25, 4.99], [2.56, 3.74, 5.24], [-1.4, 4.97, 6.18], [5.66, 1.26, 6.55], [1.7, 2.49, 7.49], [0.7, 5.02, 7.77], [2.85, 6.21, 8.72], [3.85, 2.51, 9.03], [-0.12, 3.67, 9.92], [2.85, 1.2, 11.18], [2.02, 3.72, 11.45], [5.08, 1.21, 12.67], [4.16, 4.92, 12.71], [2.1, 3.68, 14.0], [2.87, 1.19, 14.24], [-1.1, 6.21, 15.16], [-0.14, 3.71, 15.44], [3.85, 2.53, 16.37], [2.86, 6.22, 16.71], [0.73, 4.99, 17.69], [1.71, 2.49, 17.95], [5.68, 1.27, 18.87], [-1.4, 4.97, 19.24], [2.57, 3.74, 20.18], [3.55, 1.25, 20.43], [1.42, 0.01, 21.42], [0.42, 3.7, 21.75], [4.41, 2.53, 22.66], [5.38, 0.01, 22.93], [3.55, 6.25, 2.49], [2.58, 8.76, 2.76], [-1.41, 9.93, 3.68], [-0.42, 6.24, 4.0], [1.71, 7.48, 4.99], [0.73, 9.97, 5.24], [-3.25, 11.2, 6.19], [3.83, 7.49, 6.54], [-0.14, 8.72, 7.48], [-1.12, 11.21, 7.73], [1.01, 12.44, 8.71], [2.0, 8.75, 9.06], [-1.98, 9.89, 9.95], [-2.96, 12.45, 10.24], [1.04, 7.41, 11.2], [0.25, 9.87, 11.42], [3.25, 7.45, 12.71], [2.35, 11.15, 12.71], [0.27, 9.91, 14.01], [1.04, 7.42, 14.22], [-2.94, 12.45, 15.19], [-1.97, 9.93, 15.46], [2.02, 8.77, 16.37], [1.03, 12.46, 16.71], [-1.1, 11.22, 17.7], [-0.12, 8.72, 17.94], [3.84, 7.5, 18.88], [-3.23, 11.2, 19.24], [0.73, 9.98, 20.17], [1.71, 7.48, 20.42], [-0.41, 6.24, 21.42], [-1.41, 9.93, 21.74], [2.58, 8.76, 22.66], [3.55, 6.25, 22.93], [9.66, 6.25, 2.49], [8.69, 8.76, 2.76], [4.69, 9.93, 3.68], [5.69, 6.24, 4.01], [7.82, 7.48, 5.0], [6.83, 9.97, 5.24], [2.87, 11.19, 6.19], [9.94, 7.5, 6.54], [5.98, 8.72, 7.48], [5.0, 11.22, 7.72], [7.11, 12.43, 8.7], [8.12, 8.77, 9.05], [4.15, 9.94, 9.96], [3.16, 12.42, 10.24], [7.15, 7.41, 11.17], [6.4, 9.93, 11.41], [9.34, 7.45, 12.7], [8.42, 11.15, 12.74], [6.36, 9.91, 14.01], [7.15, 7.42, 14.26], [3.17, 12.46, 15.19], [4.15, 9.94, 15.46], [8.13, 8.77, 16.38], [7.14, 12.45, 16.71], [5.0, 11.22, 17.7], [5.98, 8.72, 17.95], [9.95, 7.5, 18.88], [2.87, 11.2, 19.24], [6.84, 9.98, 20.17], [7.82, 7.48, 20.43], [5.69, 6.24, 21.42], [4.7, 9.93, 21.75], [8.69, 8.76, 22.66], [9.66, 6.25, 22.93]], "top_of_the_easiest_route_A": [[3.91, 1.01, 1.13], [-0.04, 3.24, 1.3], [3.63, 4.26, 1.33], [1.5, 0.35, 1.65], [1.5, 0.35, 23.77], [3.63, 4.26, 24.09], [-0.04, 3.24, 24.12], [3.91, 1.01, 24.29], [2.08, 7.24, 1.13], [-1.87, 9.48, 1.3], [1.79, 10.5, 1.33], [-0.33, 6.58, 1.65], [-0.33, 6.58, 23.77], [1.79, 10.5, 24.09], [-1.87, 9.48, 24.12], [2.08, 7.24, 24.29], [8.19, 7.24, 1.13], [4.24, 9.48, 1.3], [7.9, 10.5, 1.33], [5.78, 6.58, 1.65], [5.78, 6.58, 23.77], [7.9, 10.5, 24.09], [4.24, 9.48, 24.12], [8.19, 7.24, 24.29], [-0.79, 5.01, 0.0], [0.1, 1.31, 0.0], [2.18, 2.55, 1.3], [1.4, 5.04, 1.55], [1.4, 5.04, 23.87], [2.18, 2.55, 24.12], [-2.62, 11.25, 0.0], [-1.73, 7.55, 0.0], [0.35, 8.78, 1.3], [-0.43, 11.27, 1.55], [-0.43, 11.27, 23.87], [0.35, 8.78, 24.12], [3.48, 11.25, 0.0], [4.38, 7.55, 0.0], [6.46, 8.78, 1.3], [5.68, 11.27, 1.55], [5.68, 11.27, 23.87], [6.46, 8.78, 24.12], [2.14, 2.18, 3.5], [1.82, 5.48, 3.81], [4.29, 4.5, 3.88], [-0.3, 1.54, 4.25], [0.33, 3.43, 5.97], [1.85, 0.49, 6.33], [2.47, 5.73, 6.4], [3.99, 2.81, 6.7], [4.61, 4.68, 8.47], [0.03, 1.71, 8.84], [2.49, 0.72, 8.9], [2.18, 4.01, 9.25], [2.78, 5.87, 11.06], [0.66, 1.95, 11.39], [4.13, 2.82, 11.3], [0.32, 5.25, 11.58], [0.37, 5.2, 13.84], [4.24, 2.82, 13.9], [0.65, 1.93, 14.06], [2.8, 5.84, 14.35], [2.13, 4.03, 16.23], [2.41, 0.74, 16.67], [-0.03, 1.73, 16.62], [4.59, 4.66, 16.92], [3.96, 2.8, 18.68], [2.45, 5.73, 19.02], [1.8, 0.49, 19.14], [0.28, 3.44, 19.48], [-0.31, 1.54, 21.18], [4.28, 4.5, 21.53], [1.81, 5.48, 21.61], [2.13, 2.18, 21.92], [0.32, 8.4, 3.5], [-0.0, 11.71, 3.81], [2.46, 10.73, 3.88], [-2.13, 7.77, 4.24], [-1.5, 9.67, 5.95], [0.02, 6.72, 6.32], [0.64, 11.96, 6.4], [2.16, 9.03, 6.76], [2.77, 10.91, 8.47], [-1.81, 7.97, 8.8], [0.67, 6.99, 8.87], [0.29, 10.25, 9.22], [0.96, 12.08, 11.05], [-1.24, 8.14, 11.47], [2.49, 9.21, 11.42], [-1.45, 11.44, 11.58], [-1.43, 11.45, 13.83], [2.5, 9.2, 14.0], [-1.16, 8.16, 13.89], [0.97, 12.1, 14.37], [0.27, 10.26, 16.21], [0.61, 6.97, 16.5], [-1.84, 7.97, 16.57], [2.75, 10.9, 16.96], [2.12, 9.02, 18.66], [0.61, 11.96, 19.03], [-0.02, 6.73, 19.1], [-1.53, 9.67, 19.45], [-2.14, 7.77, 21.17], [2.44, 10.72, 21.54], [-0.02, 11.71, 21.61], [0.3, 8.41, 21.92], [6.42, 8.4, 3.5], [6.1, 11.71, 3.8], [8.56, 10.73, 3.88], [3.98, 7.77, 4.25], [4.6, 9.66, 5.95], [6.12, 6.73, 6.32], [6.74, 11.96, 6.37], [8.26, 9.02, 6.76], [8.9, 10.91, 8.45], [4.28, 7.98, 8.85], [6.75, 6.97, 8.91], [6.44, 10.28, 9.19], [7.24, 12.05, 10.96], [4.95, 8.21, 11.39], [8.62, 9.19, 11.41], [4.81, 11.67, 11.54], [4.67, 11.52, 13.82], [8.59, 9.18, 14.02], [4.94, 8.19, 14.04], [7.09, 12.13, 14.36], [6.4, 10.3, 16.22], [6.73, 6.98, 16.52], [4.26, 7.95, 16.58], [8.85, 10.95, 16.94], [8.24, 9.03, 18.66], [6.73, 11.97, 19.02], [6.09, 6.73, 19.1], [4.57, 9.65, 19.47], [3.96, 7.76, 21.17], [8.55, 10.73, 21.53], [6.09, 11.71, 21.62], [6.41, 8.41, 21.92], [5.39, 0.01, 2.48], [4.42, 2.53, 2.75], [0.43, 3.7, 3.68], [1.42, 0.01, 4.0], [3.56, 1.24, 4.97], [2.57, 3.75, 5.23], [-1.38, 4.96, 6.17], [5.69, 1.26, 6.52], [1.73, 2.48, 7.48], [0.77, 4.97, 7.73], [2.89, 6.2, 8.72], [3.9, 2.5, 8.94], [-0.1, 3.7, 9.95], [-1.06, 6.24, 10.17], [3.91, 0.88, 12.47], [2.03, 3.72, 11.47], [4.15, 4.82, 12.68], [2.08, 3.64, 14.04], [2.82, 1.16, 14.54], [-1.12, 6.23, 15.15], [-0.15, 3.7, 15.47], [3.85, 2.52, 16.43], [2.85, 6.21, 16.7], [0.72, 4.97, 17.71], [1.69, 2.49, 18.0], [5.67, 1.27, 18.87], [-1.42, 4.97, 19.24], [2.56, 3.74, 20.19], [3.54, 1.25, 20.44], [1.41, 0.01, 21.43], [0.42, 3.7, 21.76], [4.41, 2.53, 22.66], [5.38, 0.01, 22.93], [3.56, 6.25, 2.48], [2.58, 8.76, 2.76], [-1.39, 9.93, 3.66], [-0.41, 6.24, 4.0], [1.73, 7.48, 5.0], [0.75, 9.97, 5.23], [-3.22, 11.21, 6.16], [3.86, 7.5, 6.54], [-0.1, 8.72, 7.44], [-1.09, 11.21, 7.73], [1.05, 12.43, 8.72], [2.04, 8.77, 9.05], [-2.02, 9.87, 10.04], [-2.94, 12.44, 10.24], [1.05, 7.43, 11.14], [0.26, 9.88, 11.4], [3.26, 7.43, 12.71], [2.38, 11.16, 12.7], [0.31, 9.89, 14.02], [1.07, 7.4, 14.26], [-2.94, 12.42, 15.18], [-2.03, 9.86, 15.34], [2.01, 8.76, 16.36], [1.02, 12.43, 16.72], [-1.11, 11.21, 17.69], [-0.13, 8.71, 17.95], [3.84, 7.49, 18.88], [-3.24, 11.2, 19.23], [0.73, 9.97, 20.18], [1.71, 7.48, 20.42], [-0.42, 6.24, 21.42], [-1.41, 9.93, 21.74], [2.58, 8.76, 22.67], [3.55, 6.25, 22.94], [9.67, 6.25, 2.48], [8.69, 8.76, 2.76], [4.71, 9.92, 3.67], [5.7, 6.24, 4.0], [7.84, 7.48, 4.99], [6.85, 9.96, 5.24], [2.89, 11.19, 6.17], [9.98, 7.49, 6.54], [6.0, 8.71, 7.47], [5.03, 11.19, 7.7], [7.17, 12.44, 8.66], [8.15, 8.76, 9.04], [4.17, 9.97, 10.0], [3.19, 12.44, 10.23], [7.16, 7.4, 11.16], [6.41, 9.91, 11.39], [9.35, 7.42, 12.71], [8.47, 11.1, 12.76], [6.37, 9.91, 14.02], [7.15, 7.4, 14.27], [3.16, 12.43, 15.25], [4.15, 9.94, 15.45], [8.11, 8.77, 16.38], [7.11, 12.47, 16.7], [5.0, 11.18, 17.74], [5.98, 8.71, 17.95], [9.94, 7.5, 18.9], [2.86, 11.18, 19.26], [6.83, 9.98, 20.17], [7.81, 7.48, 20.43], [5.69, 6.24, 21.42], [4.7, 9.93, 21.75], [8.68, 8.76, 22.67], [9.66, 6.24, 22.94]]}, "run_times": ["search for forms and paths on the learned potential PET-MAD (239 atoms): 21,737 s on 16 vCPUs (AMD EPYC).", "r²SCAN relaxations of forms, paths and saddles in the DFT code, 17 runs (239 atoms): 121 to 2,529 s each on 16 vCPUs (AMD EPYC, Intel Xeon).", "search for forms and paths on the learned potential PET-MAD, 11 runs (95 to 239 atoms): 4 to 1,739 s each on 8 vCPUs (AMD EPYC).", "r²SCAN single point, with a search for lower electronic states, in the DFT code, 14 runs (239 atoms): 658 to 2,122 s each on 32 vCPUs (AMD EPYC, AMD EPYC 9755, Intel Xeon).", "PBEsol stresses of the perfect crystal, for its lattice, in the DFT code (8 atoms): 54 s on 16 vCPUs (AMD EPYC).", "PBEsol single point, with a search for lower electronic states, in the DFT code, 2 runs (239 atoms): 30 s each on one H100.", "PBEsol single point, with a search for lower electronic states, in the DFT code (239 atoms): 1,312 s on 16 vCPUs (Intel Xeon).", "RPBE stresses of the perfect crystal, for its lattice, in the DFT code (8 atoms): 49 s on 16 vCPUs (AMD EPYC).", "RPBE single point, with a search for lower electronic states, in the DFT code, 3 runs (239 atoms): 684 to 790 s each on 16 vCPUs (AMD EPYC).", "r²SCAN single point, with a search for lower electronic states, in the DFT code (240 atoms): 58 s on one H200.", "PBEsol single point, with a search for lower electronic states, in the DFT code (240 atoms): 27 s on one H200.", "RPBE single point, with a search for lower electronic states, in the DFT code (240 atoms): 39 s on one H200.", "r²SCAN relaxations of forms, paths and saddles in the DFT code, 7 runs (95 atoms): 198 to 524 s each on 8 vCPUs (AMD EPYC).", "r²SCAN single point, with a search for lower electronic states, in the DFT code, 9 runs (95 to 96 atoms): 413 to 581 s each on 8 vCPUs (AMD EPYC).", "PBEsol single point, with a search for lower electronic states, in the DFT code, 3 runs (95 to 96 atoms): 172 to 261 s each on 8 vCPUs (AMD EPYC).", "RPBE single point, with a search for lower electronic states, in the DFT code, 3 runs (95 to 96 atoms): 156 to 266 s each on 8 vCPUs (AMD EPYC)."]}